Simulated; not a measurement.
{"formula": "CsTlSnS3", "space_group": "P-1", "property": "band gap", "method": {"name": "HSE06, without phonons or spin–orbit coupling, but for the values that name the coupling", "program": "dft", "known_error": "In our tests on 150 semiconductors to which it gave 1 to 4 eV, HSE06 missed the measured gap by 0.3 eV on average, and was up to about 1 eV too narrow in ionic ones."}, "notes": ["HSE06's band edges were sought on its k-mesh, at points where the ground state's bands lie at or near their edges, and where its own levels pointed to a narrower gap. So a place that symmetry doesn't fix is usually taken from those bands, and is only rough.", "The change that spin–orbit coupling makes to the gap is from HSE06 made self-consistent with it.", "Coordinates of k are in the reciprocal axes of the conventional cell."], "values": {"band_gap_eV": 2.7, "gap_type": "indirect", "valence_top_at": "zone-boundary point k = (0.5, 0.5, 0.5)", "conduction_bottom_at": "near k = (0, 0, 0.33)", "least_direct_gap_eV": 2.99, "least_direct_gap_at": "near k = (0.51, 0.43, 0.54)", "band_gap_with_spin_orbit_eV": 2.67, "least_direct_gap_with_spin_orbit_eV": 2.9}, "structure": {"cell": {"a": 7.035, "b": 7.435, "c": 8.817, "alpha": 75.19, "beta": 67.4, "gamma": 65.79}, "sites": [["Cs", "2i", 0.2159, 0.4302, 0.1722], ["Tl", "2i", 0.4173, 0.8024, 0.3853], ["Sn", "2i", 0.128, 0.9511, 0.8018], ["S", "2i", 0.164, 0.1911, 0.5716], ["S", "2i", 0.2547, 0.9821, 0.0163], ["S", "2i", 0.3001, 0.6206, 0.7388]], "relaxed_in": "r²SCAN+rVV10", "starting_structure": "a guess, made by putting other elements into another crystal's structure, and relaxing or resizing it with learned potentials"}, "ground_state": {"method": "r²SCAN+rVV10", "program": "dft", "energy_above_hull_meV_per_atom": 9, "band_gap_eV": 2.2, "band_gap_with_spin_orbit_eV": 2.17, "magnetic_order": "none"}, "run_times": {"this_property": ["HSE06 single point with band energies (12 atoms, 36 k-points, bands at 7 k-points): 23 s on 32 vCPUs (Intel Xeon).", "HSE06 single point with band energies (12 atoms, 12 k-points, bands at 3 k-points): 13 s on 16 vCPUs (Intel Xeon).", "HSE06+SOC single point with band energies (12 atoms, 12 k-points, bands at 3 k-points): 2.5 min on 16 vCPUs (Intel Xeon).", "Together these used 56 vCPU-minutes."]}}